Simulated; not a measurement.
{"series": "Reactions of SiH2(OCH3)2 in the gas: exchange at Si–CH3O", "what_changes": "the other molecule", "about": "These values are gathered from the members' own records, and the series may have further members that aren't given here. A pair of members is compared in the methods that have both. The methods disagree on it if two put it in opposite orders, each by more than any stated margin, and it's otherwise too close to tell if one is within that margin. Signs are counted likewise. A percentage is null where the mean size is within the margin. Agreement between methods doesn't show that they're right.", "quantities": [{"quantity": "the reaction's enthalpy at 298 K, in kJ/mol", "methods_and_checks": ["Single points in def2-TZVPD in PySCF, on ωB97X-D3(BJ) structures (or in a few cases ωB97X-V's) that the learned potential OrbMol-v2 proposed, with harmonic thermal terms. Each is one reaction of free molecules in the gas, which was listed by rule, and the pair may react faster in another way. Against measurements on small molecules, ωB97M-V missed three of our five marks. Its reaction enthalpies are off by 7 kJ/mol on average (8%) in 27 cases with no transition metal, which passed, and by 20 (24%) in 14 with one, which missed. Its 16 rates of abstraction are off threefold on average, which passed. Its 12 other rates are off twentyfold, and their changes between like cases by 106%, which missed. The worst are its only two of transition metals: Ti(NMe2)4 with NH3 is ten million times too slow, for no known reason, and Fe(CO)4 with H2, which changes spin, 20,000 times too fast. Its 20 activation energies are off by 7 kJ/mol (42%), which missed. In that order CCSD(T), which lacks that Ti case, is off by 6%, 16%, elevenfold, eightfold and 21%. Four more cases have no calculated rate. Nearly all the rates are of silanes and germanes, and none is of Mo, W, Ru, Rh or Ir, nor of an exchange between centres, a silylation, an addition to an oxo or a transfer of O."], "members": [{"member": "SiH2(OCH3)2 + AlH3 → SiH3OCH3 + AlH2(CH3O)", "note": "Its own record has doubts.", "ωB97M-V": -23.1, "PW6B95-D3(BJ)": -25.9, "PBE0-D3(BJ)": -25.1, "r²SCAN-D4": -27.3}, {"member": "SiH2(OCH3)2 + BH3 → SiH3OCH3 + BH2OCH3", "note": "Its own record has doubts.", "ωB97M-V": -41.6, "PW6B95-D3(BJ)": -48.0, "PBE0-D3(BJ)": -48.0, "r²SCAN-D4": -44.8}, {"member": "SiH2(OCH3)2 + H2 → SiH3OCH3 + CH3OH", "ωB97M-V": 106.1, "PW6B95-D3(BJ)": 104.3, "PBE0-D3(BJ)": 97.8, "r²SCAN-D4": 109.6}, {"member": "SiH2(OCH3)2 + SiH4 → SiH3OCH3 + SiH3OCH3", "note": "Its own record has doubts.", "ωB97M-V": 30.3, "PW6B95-D3(BJ)": 29.4, "PBE0-D3(BJ)": 29.5, "r²SCAN-D4": 30.5}], "agreement": {"margin": 4.0, "all methods": {"on_each_member's_sign": {"agree": 4, "disagree": 0}, "on_each_pair's_order": {"agree": 6, "disagree": 0}}, "PW6B95-D3(BJ) against ωB97M-V": {"on_each_member's_sign": {"agree": 4, "disagree": 0}, "on_each_pair's_order": {"agree": 6, "disagree": 0}, "mean_difference": -2.97, "mean_absolute_difference_as_percent_of_the_mean_size": 5.9, "mean_absolute_difference_in_changes_between_members_as_percent_of_their_mean_size": 3.5}, "PBE0-D3(BJ) against ωB97M-V": {"on_each_member's_sign": {"agree": 4, "disagree": 0}, "on_each_pair's_order": {"agree": 6, "disagree": 0}, "mean_difference": -4.37, "mean_absolute_difference_as_percent_of_the_mean_size": 8.7, "mean_absolute_difference_in_changes_between_members_as_percent_of_their_mean_size": 5.4}, "r²SCAN-D4 against ωB97M-V": {"on_each_member's_sign": {"agree": 4, "disagree": 0}, "on_each_pair's_order": {"agree": 6, "disagree": 0}, "mean_difference": -0.925, "mean_absolute_difference_as_percent_of_the_mean_size": 5.5, "mean_absolute_difference_in_changes_between_members_as_percent_of_their_mean_size": 5.3}}}, {"quantity": "the enthalpy of the fastest path's highest saddle over the free reactants at 298 K, in kJ/mol", "methods_and_checks": ["Single points in def2-TZVPD in PySCF, on ωB97X-D3(BJ) structures (or in a few cases ωB97X-V's) that the learned potential OrbMol-v2 proposed, with harmonic thermal terms. Each is one reaction of free molecules in the gas, which was listed by rule, and the pair may react faster in another way. Against measurements on small molecules, ωB97M-V missed three of our five marks. Its reaction enthalpies are off by 7 kJ/mol on average (8%) in 27 cases with no transition metal, which passed, and by 20 (24%) in 14 with one, which missed. Its 16 rates of abstraction are off threefold on average, which passed. Its 12 other rates are off twentyfold, and their changes between like cases by 106%, which missed. The worst are its only two of transition metals: Ti(NMe2)4 with NH3 is ten million times too slow, for no known reason, and Fe(CO)4 with H2, which changes spin, 20,000 times too fast. Its 20 activation energies are off by 7 kJ/mol (42%), which missed. In that order CCSD(T), which lacks that Ti case, is off by 6%, 16%, elevenfold, eightfold and 21%. Four more cases have no calculated rate. Nearly all the rates are of silanes and germanes, and none is of Mo, W, Ru, Rh or Ir, nor of an exchange between centres, a silylation, an addition to an oxo or a transfer of O."], "members": [{"member": "SiH2(OCH3)2 + AlH3 → SiH3OCH3 + AlH2(CH3O)", "note": "Its own record has doubts.", "ωB97M-V": -49.9, "PW6B95-D3(BJ)": -59.5, "PBE0-D3(BJ)": -60.2, "r²SCAN-D4": -61.9}, {"member": "SiH2(OCH3)2 + BH3 → SiH3OCH3 + BH2OCH3", "note": "Its own record has doubts.", "ωB97M-V": -14.0, "PW6B95-D3(BJ)": -25.8, "PBE0-D3(BJ)": -31.2, "r²SCAN-D4": -26.1}, {"member": "SiH2(OCH3)2 + H2 → SiH3OCH3 + CH3OH", "ωB97M-V": 212.6, "PW6B95-D3(BJ)": 212.0, "PBE0-D3(BJ)": 198.5, "r²SCAN-D4": 203.4}, {"member": "SiH2(OCH3)2 + SiH4 → SiH3OCH3 + SiH3OCH3", "note": "Its own record has doubts.", "ωB97M-V": 102.4, "PW6B95-D3(BJ)": 94.0, "PBE0-D3(BJ)": 92.5, "r²SCAN-D4": 94.0}], "agreement": {"margin": 4.0, "all methods": {"on_each_member's_sign": {"agree": 4, "disagree": 0}, "on_each_pair's_order": {"agree": 6, "disagree": 0}}, "PW6B95-D3(BJ) against ωB97M-V": {"on_each_member's_sign": {"agree": 4, "disagree": 0}, "on_each_pair's_order": {"agree": 6, "disagree": 0}, "mean_difference": -7.6, "mean_absolute_difference_as_percent_of_the_mean_size": 8.0, "mean_absolute_difference_in_changes_between_members_as_percent_of_their_mean_size": 3.8}, "PBE0-D3(BJ) against ωB97M-V": {"on_each_member's_sign": {"agree": 4, "disagree": 0}, "on_each_pair's_order": {"agree": 6, "disagree": 0}, "mean_difference": -12.9, "mean_absolute_difference_as_percent_of_the_mean_size": 13.6, "mean_absolute_difference_in_changes_between_members_as_percent_of_their_mean_size": 2.8}, "r²SCAN-D4 against ωB97M-V": {"on_each_member's_sign": {"agree": 4, "disagree": 0}, "on_each_pair's_order": {"agree": 6, "disagree": 0}, "mean_difference": -10.4, "mean_absolute_difference_as_percent_of_the_mean_size": 11.0, "mean_absolute_difference_in_changes_between_members_as_percent_of_their_mean_size": 1.5}}}]}